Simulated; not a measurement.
{"film": "amorphous In–Zn oxide (In:Zn = 1:1)", "defect": "an oxygen vacancy", "series": "Oxygen vacancies in amorphous In–Zn oxide (In:Zn = 1:1), from site to site", "method": "Plane-wave PAW DFT in our DFT code, at the one k-point (¼, ¼, ¼) and at the film's own fixed lattice. r²SCAN found the structures, with the middle of a smooth cutoff at 330 eV in the searches and then at 540 eV. HSE06, DD-PBE0 and HISS are single points at those structures, at 510 eV. DD-PBE0 has 1/ε∞ = 0.248 of exact exchange, by the film's calculated ε∞, and HISS is a double range-separated hybrid. An even number of electrons was relaxed without spin, and then tested for a lower magnetic state in r²SCAN, but in the hybrids only at saddles with a narrow gap. \"HSE06, relaxed\" is no single point, but has each structure converged again in HSE06. At each charge DFT relaxed starting structures about the site, and for a full shell that stayed there a learned potential proposed more. The lowest form at the site was taken, which needn't be the lowest in the cell. Where hops were searched, it then settled, step by step, into any lower minimum that it reaches with its electrons kept, either over less than 0.2 eV or, if that minimum is no hop away, by a way no higher than its lowest hop. Values are for the settled form unless they say otherwise. A vacancy lies at that O site of the perfect film which is left over when all O are matched to those by the least movement, so it can move while trapped electrons stay on some of the same metals. An ionised one often settles at another site, and its main level then includes that move. Annealing, which wasn't done, would let an ionised one find lower sites and the glass close up further about it, and so raise its levels. A hop moves an O or H by over 1.5 Å to another site, or changes what an H is bonded to. It keeps any trapped electrons at every minimum and saddle on its way, and in r²SCAN has a barrier back of at least 0.15 eV. Its barrier is r²SCAN's highest saddle over the start, with no zero-point energy or correction for images. Where it has several, those within 0.1 eV of that one were tested too, and some lower ones, as where its prefactor is large. Its rate adds the waiting time over any of them that lengthens the wait by a quarter or more in some method. An untested one may still be the slowest. A rate is along that one way, and counts no time in any minimum but the start. A hop's end may fall further. A single hop may be undone, so these aren't the activation energies of diffusion. Climbing-image nudged elastic bands (NEBs) ran towards the likeliest neighbouring minima. A saddle was sought at each hump, and any that converged was relaxed down both sides, until saddles, or NEBs with no hump, joined the two ends, or a few rounds had run. The lowest hops found are given, with each sort of end in turn. Rates are from harmonic transition-state theory with quantum modes and no thermal expansion, times Skodje and Truhlar's tunnelling factor for a parabolic barrier. A prefactor is one saddle's rate divided by exp(−barrier/kT), so it includes the zero-point energy, which the barrier leaves out. Every method's rate has r²SCAN's prefactor, in which any other mode within 15 cm⁻¹ of zero counts as 15. The modes are the whole cell's, at the lower cutoff. Structures and charges are r²SCAN's. In, Ga and Zn count as bonded to O within 2.65, 2.35 and 2.5 Å, and to H within 2.45, 2.2 and 2.25. A bond to O is broken or made if it passes that by 0.15 Å on both sides. Coordinates are in Å from the O, the vacant site, the H or the middle of two H.", "film's_making": "The film is modelled by 7 cubic, periodic and stoichiometric cells of 162 atoms, with no surface and no hydrogen of their own. A learned potential cooled each from a melt, at 10 K/ps from 1,900 to 700 K, at no pressure. 5 more of this film's cells were dropped for beginning to crystallise. r²SCAN relaxed the cells to zero pressure, though a cube keeps a shear stress of about 1 GPa, and aged them: it put a vacancy (neutral, and +2) or a proton at each O, or a hydride beside each metal atom, relaxed, undid that and relaxed again, and kept any form that was over 0.04 eV lower with no O–O or metal–metal bond. A wider search can still find lower ones. A sputtered or ALD film isn't made so, and its structure may differ.", "known_errors": "At 34 sites r²SCAN's search was repeated with twice the effort and another seed. Of their 50 lowest barriers, 37 stayed within 0.05 eV. The rest moved by a median of 24%, and three several-fold, mostly as the defect began in another form. At the full cutoff and with opposite finite differences, 12 hops' r²SCAN prefactors moved by 0.08 of a decade (root mean square; 20%), but the harmonic approximation itself wasn't tested. Converged again in cells eight times as large, in r²SCAN at the lower cutoff, 61 barriers moved by 0.10 eV (root mean square; 12% of their mean), and most where the defect rearranges the film widely. Nine more had saddles whose filled level lay over r²SCAN's conduction edge or within 0.3 eV of it, and at least four of those ionised. Even with their electrons kept at the defect, the nine fell by 25% on average (17% in HSE06 at those structures), and two by over 75%. At the same structures, 31 r²SCAN barriers differed in VASP by 0.05 eV (root mean square; 6%). Against the RPA at the same structures, 36 barriers of defects with H were on average 12% lower in r²SCAN, and 7 to 8% in HSE06 and DD-PBE0, while HISS's scattered by 12%. For 24 of bare vacancies, the root mean square difference was 5% in HSE06 and DD-PBE0, 10% in r²SCAN and 14% in HISS. ", "lab_check": "We found no measured barrier or rate that is known to be this defect's, so these values are unchecked. Models of films' anneals and transistors' drift that were built on like calculations have missed their tests against measurements.", "cell": {"atoms": "In36 Zn36 O90", "side_Å": 12.77, "film's_density_g/cm³": 6.32}, "site": "cell 2, site 75 (In3Zn), an O that was chosen at random, apart from its cell's others", "charges": [{"charge": "+2", "start": {"vacant_O_site_in_the_perfect_film": {"its_metals_(and_how_many_O_each_has)": "Zn at 1.93 Å (4 O), In at 2.13 Å (6 O), In at 2.25 Å (6 O), In at 2.50 Å (6 O)", "Bader_charge_e": -1.28, "electron's_potential_energy_over_the_mean_at_O_eV": 0.11}}, "search": "12 relaxations at neighbouring places, 20 NEBs and 24 saddles", "hops": [{"hop": "the vacancy moves", "saddles_on_the_way": 2, "at_the_highest": "a rearrangement on the way", "film's_change": {"furthest_move": "O by 2.86 Å", "move_over_0.5_Å": "4 O", "bonds_broken": "3 In–O and 4 Zn–O", "bonds_made": "2 In–O and 3 Zn–O"}, "saddle": {"its_unstable_mode_moves_most": "O", "moving_O's_metals": "Zn at 1.95 Å (5 O), In at 2.05 Å (5 O), In at 2.19 Å (6 O)", "atoms_within_3.5_Å_of_the_moving_O_xyz": "O 0.00 0.00 0.00; Zn 1.00 1.09 1.26; In 1.21 -0.13 -1.65; In -1.43 -0.75 1.48; O -0.97 1.28 1.97; In -1.91 1.93 -0.04; Zn 1.39 -2.15 0.92; O -0.72 -0.72 -2.67; O 2.61 1.05 -0.52; O -2.94 0.04 0.08; O 0.18 -1.71 2.52; O 2.25 -1.86 -0.97; O -1.84 -2.53 0.25; In -2.42 -1.45 -1.41", "imaginary_wavenumber_cm⁻¹": 132}, "end": {"metals_about_the_emptied_site": "In2Zn2"}, "end_over_the_start_eV": {"r²SCAN": -0.17, "HSE06": -0.03, "DD-PBE0": -0.03, "HISS": 0.16, "HSE06, relaxed": -0.06}, "barrier_eV": {"r²SCAN": 0.31, "HSE06": 0.33, "DD-PBE0": 0.33, "HISS": 0.38, "HSE06, relaxed": 0.33}, "barrier's_range_across_methods": {"eV": 0.07, "percent_of_their_mean": 21}, "zero-point_change_eV": -0.02, "other_saddles_that_slow_it": [{"over_r²SCAN's_highest_eV": {"r²SCAN": -0.06, "HSE06": -0.05, "DD-PBE0": -0.06, "HISS": -0.03}, "imaginary_wavenumber_cm⁻¹": 35, "zero-point_change_eV": -0.03, "prefactor_THz": {"100 °C": 6.6, "250 °C": 5.9, "400 °C": 5.6}}], "rates": {"100 °C": {"prefactor_THz": 8.2, "log10_of_the_rate_per_second": {"r²SCAN": 8.7, "HSE06": 8.4, "DD-PBE0": 8.4, "HISS": 7.6, "HSE06, relaxed": 8.4}, "range_in_decades": 1.0}, "250 °C": {"prefactor_THz": 7.6, "log10_of_the_rate_per_second": {"r²SCAN": 9.8, "HSE06": 9.6, "DD-PBE0": 9.6, "HISS": 9.0, "HSE06, relaxed": 9.6}, "range_in_decades": 0.8}, "400 °C": {"prefactor_THz": 7.3, "log10_of_the_rate_per_second": {"r²SCAN": 10.4, "HSE06": 10.2, "DD-PBE0": 10.2, "HISS": 9.8, "HSE06, relaxed": 10.2}, "range_in_decades": 0.6}}, "notes": ["Its rates count the other saddle given too, while the barrier and the prefactor beside them are those of r²SCAN's highest alone. A height over it is from single points at both saddles, as the search left them, with spin tested only at a narrow gap. Relaxed HSE06 takes HSE06's."]}, {"hop": "the vacancy moves", "saddles_on_the_way": 1, "film's_change": {"furthest_move": "O by 2.02 Å", "move_over_0.5_Å": "1 O", "bonds_broken": "1 In–O and 1 Zn–O", "bonds_made": "2 In–O and 1 Zn–O"}, "saddle": {"its_unstable_mode_moves_most": "O", "moving_O's_metals": "Zn at 1.89 Å (4 O), In at 2.05 Å (5 O)", "atoms_within_3.5_Å_of_the_moving_O_xyz": "O 0.00 0.00 0.00; Zn 0.82 1.45 -0.90; In -0.74 0.17 1.91; O 0.15 -2.55 -0.86; In 2.10 -1.85 0.10; In -1.68 -1.35 -1.81; O -1.77 -1.76 1.95; O -0.08 3.13 -0.55; Zn 1.25 -1.26 -2.74; O 2.76 -0.92 -1.70; O 1.16 1.43 -2.81; O 1.41 -2.35 2.01; O 0.17 2.10 2.67; O -0.48 -0.71 -3.32; O 2.78 1.94 -0.70", "imaginary_wavenumber_cm⁻¹": 126}, "end": {"metals_about_the_emptied_site": "In3Zn"}, "end_over_the_start_eV": {"r²SCAN": -0.11, "HSE06": -0.04, "DD-PBE0": -0.05, "HISS": 0.0, "HSE06, relaxed": -0.04}, "barrier_eV": {"r²SCAN": 0.31, "HSE06": 0.4, "DD-PBE0": 0.4, "HISS": 0.51, "HSE06, relaxed": 0.35}, "barrier's_range_across_methods": {"eV": 0.2, "percent_of_their_mean": 50}, "zero-point_change_eV": -0.04, "rates": {"100 °C": {"prefactor_THz": 13.0, "log10_of_the_rate_per_second": {"r²SCAN": 8.9, "HSE06": 7.7, "DD-PBE0": 7.7, "HISS": 6.2, "HSE06, relaxed": 8.3}, "range_in_decades": 2.7}, "250 °C": {"prefactor_THz": 11.0, "log10_of_the_rate_per_second": {"r²SCAN": 10.1, "HSE06": 9.2, "DD-PBE0": 9.2, "HISS": 8.2, "HSE06, relaxed": 9.6}, "range_in_decades": 1.9}, "400 °C": {"prefactor_THz": 11.0, "log10_of_the_rate_per_second": {"r²SCAN": 10.7, "HSE06": 10.0, "DD-PBE0": 10.0, "HISS": 9.2, "HSE06, relaxed": 10.4}, "range_in_decades": 1.5}}}, {"hop": "the vacancy moves", "saddles_on_the_way": 1, "film's_change": {"furthest_move": "O by 2.47 Å", "move_over_0.5_Å": "4 O and 1 In", "bonds_broken": "2 In–O and 1 Zn–O", "bonds_made": "1 In–O and 2 Zn–O"}, "saddle": {"its_unstable_mode_moves_most": "O", "moving_O's_metals": "Zn at 1.94 Å (5 O), In at 2.02 Å (5 O), In at 2.03 Å (5 O)", "atoms_within_3.5_Å_of_the_moving_O_xyz": "O 0.00 0.00 0.00; Zn -0.43 -0.37 1.85; In -0.47 -1.65 -1.08; In 0.91 1.81 0.04; O 0.43 1.57 2.07; O -1.23 -2.19 0.85; O 0.22 -0.58 -2.88; O 0.14 2.37 -1.83; Zn -1.81 1.78 -2.08; O 2.89 1.54 -0.59; O 0.85 -3.24 -0.61; In -3.30 0.57 0.65; O -2.31 -0.20 2.52; In 3.47 -0.14 0.38", "imaginary_wavenumber_cm⁻¹": 133}, "end": {"metals_about_the_emptied_site": "In3Zn"}, "end_over_the_start_eV": {"r²SCAN": -0.08, "HSE06": -0.1, "DD-PBE0": -0.11, "HISS": -0.13, "HSE06, relaxed": -0.11}, "barrier_eV": {"r²SCAN": 0.59, "HSE06": 0.49, "DD-PBE0": 0.49, "HISS": 0.37, "HSE06, relaxed": 0.5}, "barrier's_range_across_methods": {"eV": 0.22, "percent_of_their_mean": 45}, "zero-point_change_eV": 0.03, "rates": {"100 °C": {"prefactor_THz": 6.5, "log10_of_the_rate_per_second": {"r²SCAN": 4.8, "HSE06": 6.2, "DD-PBE0": 6.1, "HISS": 7.8, "HSE06, relaxed": 6.1}, "range_in_decades": 3.0}, "250 °C": {"prefactor_THz": 8.1, "log10_of_the_rate_per_second": {"r²SCAN": 7.2, "HSE06": 8.2, "DD-PBE0": 8.1, "HISS": 9.3, "HSE06, relaxed": 8.1}, "range_in_decades": 2.1}, "400 °C": {"prefactor_THz": 8.9, "log10_of_the_rate_per_second": {"r²SCAN": 8.5, "HSE06": 9.3, "DD-PBE0": 9.3, "HISS": 10.1, "HSE06, relaxed": 9.2}, "range_in_decades": 1.6}}}]}, {"charge": "0", "start": {"vacant_O_site_in_the_perfect_film": {"its_metals_(and_how_many_O_each_has)": "Zn at 1.93 Å (4 O), In at 2.13 Å (6 O), In at 2.25 Å (6 O), In at 2.50 Å (6 O)", "Bader_charge_e": -1.28, "electron's_potential_energy_over_the_mean_at_O_eV": 0.11}, "trapped_electrons": {"of_the_highest_filled_level": "In with 3 O has 20% (and gains 0.71 e), Zn with 3 O has 16% (and gains 0.38 e)", "closest_of_those_metals": "In–Zn at 2.74 Å, against 3.23 in the perfect film"}}, "search": "13 relaxations at neighbouring places, 10 NEBs and 13 saddles", "ionising": "It can give electrons to the conduction band. In r²SCAN the lowest such way found has its top 0.21 eV over the start. That is only an upper bound, and has no rate, since the band lies well over its true edge at this k-point.", "hops": "None with a converged saddle and its electrons trapped all the way was found within about 3.5 eV, which doesn't show that there is none."}], "note_on_the_runs": "A run of rough relaxations has up to four, with the time of all and the steps of the longest.", "run_times": ["rough r²SCAN relaxations of a search, in our DFT code, 7 runs (161 atoms): 53 to 353 s each on 8 vCPUs (AMD EPYC).", "rough r²SCAN bands, with their saddles and descents, in our DFT code, 30 runs (161 atoms): 87 to 1,082 s each on 8 vCPUs (AMD EPYC).", "r²SCAN saddle search and single point, in our DFT code, 4 runs (161 atoms): 260 to 413 s each on 8 vCPUs (AMD EPYC).", "single points in HSE06, DD-PBE0, HISS, with the search for lower states, in our DFT code, 6 runs (161 atoms): 38 to 55 s each on one H200.", "HSE06 saddle search and single point, in our DFT code, 3 runs (161 atoms): 31 to 63 s each on one H200.", "r²SCAN relaxation and single point, in our DFT code, 3 runs (161 atoms): 227 to 260 s each on 8 vCPUs (AMD EPYC).", "HSE06 relaxation and single point, in our DFT code, 3 runs (161 atoms): 23 to 25 s each on one H200.", "the whole cell's rough r²SCAN force constants, by finite differences, in our DFT code, 4 runs (161 atoms): 151 to 173 s each on one H200.", "the whole cell's rough r²SCAN force constants, by finite differences, in our DFT code (161 atoms): 160 s on one H100.", "single points in r²SCAN, HSE06, DD-PBE0, HISS, with the search for lower states, in our DFT code, 2 runs (161 atoms): 37 to 41 s each on one H100."]}